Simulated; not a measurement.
{"material": "Cmcm MgTi₂O₅(023) on Cmcm Ta₃N₅(023)", "family": "junctions of semiconductors and insulators", "design": {"substrate": "Ta3N5", "film": "MgTi2O5", "fit": 1}, "method": "One abrupt interface between two stoichiometric slabs in vacuum, at 0 K, with the film strained to the substrate. Indices are on the axes of each space group's standard setting. Each crystal was relaxed beforehand in r²SCAN+rVV10 in VASP. The learned potential PET-MAD ranked its faces and endings, and with D3 chose the arrangement, and but for magnetic metals and some other magnets set the film's thinning and inner displacements and each slab's far face, which DFT holds as they are. r²SCAN+rVV10 in our DFT code (PAW, 480 eV, dipole correction) relaxed up to 6 Å on each side of the interface, and the same atoms of each slab alone, for up to three pairs of endings. The values are those of the pair with the highest work of separation less the cost of its two cuts, which is the potential's less what the bare slabs gain in DFT. Band edges are those of the unstrained bulk crystals in HSE06, plus any spin–orbit shift from r²SCAN in VASP, lined up by the atoms' potentials in each slab's middle, and followed to the interface along any field there.", "check_against_measurements": {"summary": "The valence offsets were compared with published measurements on 103 pairs, whatever face was measured, and the conduction offsets on 40, many of them derived from measured gaps. They were 0.91 and 0.93 eV off (root mean square). Half of the valence offsets were within 0.38 eV, but 19 missed by over 1 eV, and the worst by 3.9 eV. Sorted afterwards, those with a face that is said to be made neutral by a partly filled plane, or with a warning of a field, did no better than predicting no change, and those with a gap of over 6 eV were about 1.2 eV off. The work and the dipole are unchecked. About a fifth of the library was added after this comparison: most of its magnets, ordered alloys and semimetals, every crystal of over 24 atoms, and those with Pr, Nd or a noble gas.", "properties": {"valence offset": {"bar": "missed, with a mean error in a change of 0.92 eV, against a bar of 0.35 and 1.76 for predicting no change", "least_change_taken_as_resolved": "0.95 eV"}, "conduction offset": {"bar": "missed, with a mean error in a change of 0.70 eV, against a bar of 0.35 and 1.42 for predicting no change", "least_change_taken_as_resolved": "0.95 eV"}}}, "known_limit": "Our DFT code often warns that a k-mesh, which is shifted off Γ, lacks the crystal's symmetry. For 107 bulk crystals with that warning, the HSE06 gaps were within 0.1 eV of VASP's. Its effect on the slabs is untested.", "warnings": ["Nothing tests how far the two crystals would react in time, or whether this interface could be grown. Other faces, endings or oxygen contents can give very different values."], "caution": "Some of these results are doubtful; see the notes after them.", "substrate": {"formula": "Ta3N5", "space_group": "Cmcm", "lattice_lengths_A": [3.874, 10.24, 10.272], "face": "(023)", "cells_in_the_ending": 1, "outer_planes_before_relaxing": "N, N₂ at 0.6 Å, Ta₂N₂ at 0.9 Å, Ta₂ at 1.3 Å (the cut goes through a plane of N₂, and leaves it partly filled, with N)", "on_the_relaxed_bare_face": "each element's outermost atom lies at a depth of 0.0 Å for N and 0.9 Å for Ta", "hse06_gap_eV": 2.24, "r2scan_rvv10_gap_without_spin_orbit_coupling_eV": 1.58, "spin_orbit_coupling_included": true, "bare_ionisation_energy_eV": 6.72, "bare_electron_affinity_eV": 4.48}, "film": {"formula": "MgTi2O5", "space_group": "Cmcm", "lattice_lengths_A": [3.732, 9.705, 9.969], "face": "(023)", "cells_in_the_ending": 1, "outer_planes_before_relaxing": "O, O₂ at 0.4 Å, MgO at 0.7 Å, Ti₃O at 1.1 Å", "on_the_relaxed_bare_face": "each element's outermost atom lies at a depth of 0.0 Å for O, 0.7 Å for Mg and 0.9 Å for Ti", "note": "The lattice lengths are the unstrained crystal's, and the bare levels the strained film's.", "hse06_gap_eV": 4.45, "r2scan_rvv10_gap_without_spin_orbit_coupling_eV": 3.23, "spin_orbit_coupling_included": false, "bare_ionisation_energy_eV": 7.93, "bare_electron_affinity_eV": 3.48}, "fit": "1 cell of MgTi₂O₅(023) on 1 of Ta₃N₅(023), with [100] along [100], in 71.6 Å² and 240 atoms; the film is strained by +4.7% and +3.8% in the plane and −3.1% along its normal", "values": {"valence_offset_eV": -1.91, "conduction_offset_eV": 0.3, "work_of_separation_J_per_m2": 2.48, "shortest_distance_across_A": 1.95, "interface_dipole_eV": -0.7, "alignment": "straddling (type I), with the lower conduction edge in Ta₃N₅ and the higher valence edge in Ta₃N₅"}, "standard_errors": {}, "definitions": {"valence_offset_eV": "The film's valence edge less the substrate's.", "conduction_offset_eV": "The film's conduction edge less the substrate's.", "work_of_separation_J_per_m2": "The energy to part the interface into two relaxed slabs, with the film still strained.", "shortest_distance_across_A": "The shortest distance between an atom of the substrate and one of the film.", "interface_dipole_eV": "How far joining raises the film's levels against the substrate's, from where a common vacuum level puts them."}, "search": ["the learned potential PET-MAD, with D3's dispersion, relaxed 32 placings, and has a work of separation of 2.49 J/m² for this one", "Ta₃N₅ ends, before relaxing and in one cell of its face, in N, N₂ at 0.6 Å, Ta₂N₂ at 0.9 Å, Ta₂ at 1.3 Å (the cut goes through a plane of N₂, and leaves it partly filled, with N)", "MgTi₂O₅ ends, before relaxing and in one cell of its face, in O, O₂ at 0.4 Å, MgO at 0.7 Å, Ti₃O at 1.1 Å"], "other_endings": [], "bonding": "shortest distance across 1.95 Å (Ti–N, the film's atom first); contacts within 1.17 times their covalent radii and 0.7 Å of both atoms' shortest: Ti–N 4.2 per nm² at 1.95–2.12 Å, Mg–N 2.8 per nm² at 2.01–2.13 Å, O–Ta 7.0 per nm² at 2.03–2.28 Å", "structure": {"cell_A": [[3.874, 0.0, 0.0], [1.937, 18.479, 0.0], [0.0, 0.0, 56.0]], "symbols": "N N N N Ta N Ta Ta Ta Ta N Ta N N N N N N N N Ta N Ta Ta Ta Ta N Ta N N N N N N N N Ta N Ta Ta Ta Ta N Ta N N N N N N N N Ta N Ta Ta Ta Ta N Ta N N N N N N N N Ta N Ta Ta Ta Ta N Ta N N N N N N N N Ta N Ta Ta Ta Ta N Ta N N N N N N N N Ta N Ta Ta Ta Ta N Ta N N N N N N N N Ta N Ta Ta Ta Ta N Ta N N N N O O O O Mg Ti O Ti Ti O Ti Mg O O O O O O O O Mg Ti O Ti Ti O Ti Mg O O O O O O O O Mg Ti O Ti Ti O Ti Mg O O O O O O O O Mg Ti O Ti Ti O Ti Mg O O O O O O O O Mg Ti O Ti Ti O Ti Mg O O O O O O O O Mg Ti O Ti Ti O Ti Mg O O O O O O O O Mg Ti O Ti Ti O Ti Mg O O O O", "substrate_atoms": 128, "positions_from_the_learned_potential_A": [[1.94, 7.42, 7.47], [1.93, 10.81, 7.96], [3.87, 13.35, 7.96], [3.87, 4.98, 8.22], [3.87, 11.43, 8.37], [3.87, 17.24, 8.25], [1.93, 5.81, 8.47], [3.87, 15.05, 8.75], [1.94, 17.67, 8.87], [1.94, 8.79, 8.77], [1.93, 15.5, 9.07], [3.87, 3.26, 9.31], [3.87, 9.27, 9.21], [3.87, 1.18, 9.28], [1.94, 3.7, 9.62], [1.94, 6.91, 10.03], [3.87, 11.75, 10.3], [3.87, 14.88, 10.79], [1.94, 17.47, 10.84], [1.93, 9.4, 11.14], [1.94, 15.39, 11.19], [3.87, 3.14, 11.32], [3.87, 9.87, 11.24], [3.88, 0.86, 11.38], [1.94, 3.56, 11.74], [3.88, 12.82, 11.88], [1.94, 1.24, 11.85], [1.94, 7.46, 11.92], [1.94, 13.48, 12.03], [1.94, 5.39, 12.26], [3.87, 7.99, 12.35], [3.87, 11.14, 12.86], [1.94, 15.96, 13.13], [3.87, 0.64, 13.63], [1.94, 3.23, 13.74], [3.87, 13.62, 13.95], [1.94, 1.21, 14.01], [1.94, 7.35, 14.12], [1.94, 14.2, 14.17], [1.94, 5.1, 14.27], [3.87, 7.77, 14.57], [1.94, 17.16, 14.66], [3.87, 5.52, 14.71], [3.87, 11.67, 14.83], [3.87, 17.73, 14.88], [3.87, 9.65, 15.09], [1.94, 12.23, 15.2], [1.94, 15.4, 15.7], [1.94, 1.73, 15.98], [1.94, 4.9, 16.48], [3.87, 7.48, 16.59], [1.94, 17.88, 16.8], [3.87, 5.46, 16.85], [3.87, 11.61, 16.97], [3.87, 18.45, 17.01], [3.87, 9.36, 17.11], [1.94, 12.03, 17.41], [1.94, 2.93, 17.51], [1.94, 9.78, 17.56], [1.94, 15.92, 17.67], [3.87, 3.51, 17.72], [1.94, 13.9, 17.94], [3.87, 16.49, 18.05], [1.94, 1.17, 18.55], [3.87, 5.99, 18.82], [3.87, 9.15, 19.32], [1.94, 11.74, 19.44], [1.94, 3.66, 19.65], [1.94, 9.72, 19.7], [1.94, 15.87, 19.81], [3.87, 4.23, 19.86], [1.94, 13.62, 19.96], [3.87, 16.28, 20.26], [3.87, 7.19, 20.36], [3.87, 14.03, 20.41], [1.94, 1.7, 20.52], [1.94, 7.76, 20.57], [3.87, 18.16, 20.78], [3.87, 2.27, 20.89], [3.87, 5.43, 21.39], [1.94, 10.25, 21.67], [1.94, 13.41, 22.17], [3.87, 16.0, 22.28], [3.87, 7.91, 22.49], [3.87, 13.97, 22.55], [1.94, 1.64, 22.66], [1.94, 8.49, 22.71], [3.87, 17.87, 22.8], [3.87, 2.06, 23.1], [1.94, 11.45, 23.2], [1.94, 18.29, 23.25], [3.87, 5.96, 23.36], [3.87, 12.02, 23.42], [3.87, 3.94, 23.63], [1.94, 6.52, 23.74], [1.94, 9.69, 24.24], [3.88, 14.49, 24.52], [3.88, 17.65, 25.01], [3.88, 1.77, 25.12], [1.94, 12.16, 25.34], [1.94, 18.21, 25.4], [3.88, 5.89, 25.5], [3.88, 12.73, 25.53], [3.88, 3.63, 25.66], [1.94, 6.32, 25.95], [3.88, 15.71, 26.06], [1.94, 4.04, 26.11], [1.94, 10.18, 26.21], [1.94, 16.26, 26.24], [1.94, 8.17, 26.47], [3.87, 10.76, 26.59], [3.88, 13.9, 27.07], [3.88, 0.27, 27.33], [3.88, 3.43, 27.85], [1.94, 6.01, 27.97], [3.87, 16.37, 28.19], [1.94, 3.98, 28.22], [1.94, 10.14, 28.33], [1.94, 16.98, 28.41], [1.94, 7.88, 28.53], [3.88, 10.49, 28.73], [3.88, 1.42, 28.92], [3.88, 8.36, 28.89], [3.88, 14.37, 29.01], [1.94, 2.06, 29.18], [3.87, 12.39, 29.33], [1.94, 14.92, 29.43], [1.94, 18.2, 29.85], [3.88, 10.23, 48.53], [3.88, 7.24, 48.02], [1.94, 4.4, 48.14], [1.94, 12.43, 47.77], [1.94, 6.42, 47.81], [3.88, 11.78, 47.6], [1.94, 0.73, 47.57], [1.94, 2.91, 47.31], [3.88, 0.35, 47.08], [3.88, 2.42, 47.18], [3.88, 8.88, 47.23], [1.94, 14.2, 46.83], [1.94, 8.69, 46.81], [1.94, 17.0, 46.76], [3.88, 14.06, 46.5], [3.88, 10.86, 46.15], [1.94, 6.22, 45.85], [1.94, 3.26, 45.48], [3.87, 0.48, 45.3], [3.88, 8.37, 45.13], [3.88, 2.63, 45.04], [1.92, 8.06, 44.9], [1.94, 14.94, 44.85], [1.93, 17.05, 44.85], [3.88, 14.43, 44.62], [3.88, 16.68, 44.57], [1.94, 5.12, 44.45], [3.88, 10.53, 44.26], [3.88, 4.63, 44.2], [3.88, 12.69, 44.05], [1.94, 9.81, 43.87], [1.94, 6.8, 43.53], [3.88, 2.12, 43.19], [1.94, 17.58, 42.84], [3.88, 14.73, 42.67], [1.94, 4.3, 42.51], [3.88, 16.84, 42.44], [3.88, 3.89, 42.2], [3.88, 10.74, 42.18], [3.88, 12.97, 42.12], [1.94, 10.27, 41.93], [1.94, 12.49, 41.88], [3.88, 0.87, 41.85], [1.94, 6.39, 41.61], [1.94, 0.46, 41.55], [1.94, 8.5, 41.39], [3.88, 5.66, 41.22], [3.88, 2.64, 40.87], [3.88, 16.4, 40.53], [3.88, 13.38, 40.18], [1.94, 10.54, 40.01], [3.88, 0.11, 39.85], [1.94, 12.65, 39.78], [3.88, 18.17, 39.55], [1.94, 6.55, 39.52], [1.94, 8.78, 39.47], [3.88, 6.07, 39.27], [3.88, 8.3, 39.22], [3.88, 15.16, 39.19], [3.88, 2.2, 38.96], [1.94, 14.74, 38.89], [3.88, 4.31, 38.73], [1.94, 1.47, 38.56], [3.88, 16.93, 38.21], [1.94, 12.21, 37.87], [1.94, 9.19, 37.52], [3.88, 6.35, 37.35], [3.88, 14.39, 37.19], [3.88, 8.46, 37.13], [1.94, 13.98, 36.89], [3.88, 2.35, 36.86], [3.88, 4.58, 36.81], [1.94, 1.88, 36.62], [1.94, 4.11, 36.56], [1.94, 10.96, 36.54], [3.88, 16.49, 36.3], [3.88, 10.55, 36.23], [1.94, 0.12, 36.07], [1.94, 15.75, 35.9], [1.94, 12.74, 35.55], [3.88, 8.03, 35.22], [3.88, 5.02, 34.85], [1.94, 2.16, 34.68], [1.94, 10.23, 34.54], [1.94, 4.28, 34.45], [3.89, 9.87, 34.22], [3.87, 16.66, 34.2], [1.94, 0.41, 34.16], [1.97, 16.18, 33.99], [1.94, 18.41, 33.91], [3.88, 6.83, 33.91], [1.94, 12.31, 33.65], [1.94, 6.42, 33.56], [1.96, 14.44, 33.42], [3.88, 11.59, 33.27], [3.88, 8.59, 32.91], [1.94, 3.94, 32.51], [1.94, 0.86, 32.21], [1.93, 16.46, 32.04], [3.87, 6.08, 31.88], [3.88, 0.09, 31.83], [2.0, 5.72, 31.61], [1.94, 12.53, 31.56], [1.93, 14.73, 31.51], [3.88, 12.05, 31.24], [3.88, 14.34, 31.2], [1.92, 2.62, 31.25], [3.88, 8.14, 31.02], [3.88, 2.31, 31.0], [3.87, 10.29, 30.75], [1.94, 7.41, 30.6], [1.96, 4.5, 30.15]], "relaxed_positions_A": [[1.94, 7.42, 7.47], [1.93, 10.81, 7.96], [3.87, 13.35, 7.96], [3.87, 4.98, 8.22], [3.87, 11.43, 8.37], [3.87, 17.24, 8.25], [1.93, 5.81, 8.47], [3.87, 15.05, 8.75], [1.94, 17.67, 8.87], [1.94, 8.79, 8.77], [1.93, 15.5, 9.07], [3.87, 3.26, 9.31], [3.87, 9.27, 9.21], [3.87, 1.18, 9.28], [1.94, 3.7, 9.62], [1.94, 6.91, 10.03], [3.87, 11.75, 10.3], [3.87, 14.88, 10.79], [1.94, 17.47, 10.84], [1.93, 9.4, 11.14], [1.94, 15.39, 11.19], [3.87, 3.14, 11.32], [3.87, 9.87, 11.24], [3.88, 0.86, 11.38], [1.94, 3.56, 11.74], [3.88, 12.82, 11.88], [1.94, 1.24, 11.85], [1.94, 7.46, 11.92], [1.94, 13.48, 12.03], [1.94, 5.39, 12.26], [3.87, 7.99, 12.35], [3.87, 11.14, 12.86], [1.94, 15.96, 13.13], [3.87, 0.64, 13.63], [1.94, 3.23, 13.74], [3.87, 13.62, 13.95], [1.94, 1.21, 14.01], [1.94, 7.35, 14.12], [1.94, 14.2, 14.17], [1.94, 5.1, 14.27], [3.87, 7.77, 14.57], [1.94, 17.16, 14.66], [3.87, 5.52, 14.71], [3.87, 11.67, 14.83], [3.87, 17.73, 14.88], [3.87, 9.65, 15.09], [1.94, 12.23, 15.2], [1.94, 15.4, 15.7], [1.94, 1.73, 15.98], [1.94, 4.9, 16.48], [3.87, 7.48, 16.59], [1.94, 17.88, 16.8], [3.87, 5.46, 16.85], [3.87, 11.61, 16.97], [3.87, 18.45, 17.01], [3.87, 9.36, 17.11], [1.94, 12.03, 17.41], [1.94, 2.93, 17.51], [1.94, 9.78, 17.56], [1.94, 15.92, 17.67], [3.87, 3.51, 17.72], [1.94, 13.9, 17.94], [3.87, 16.49, 18.05], [1.94, 1.17, 18.55], [3.87, 5.99, 18.82], [3.87, 9.15, 19.32], [1.94, 11.74, 19.44], [1.94, 3.66, 19.65], [1.94, 9.72, 19.7], [1.94, 15.87, 19.81], [3.87, 4.23, 19.86], [1.94, 13.62, 19.96], [3.87, 16.28, 20.26], [3.87, 7.19, 20.36], [3.87, 14.03, 20.41], [1.94, 1.7, 20.52], [1.94, 7.76, 20.57], [3.87, 18.16, 20.78], [3.87, 2.27, 20.89], [3.87, 5.43, 21.39], [1.94, 10.25, 21.67], [1.94, 13.41, 22.17], [3.87, 16.0, 22.28], [3.87, 7.91, 22.49], [3.87, 13.97, 22.55], [1.94, 1.64, 22.66], [1.94, 8.49, 22.71], [3.87, 17.87, 22.8], [3.87, 2.06, 23.1], [1.94, 11.45, 23.2], [1.94, 18.29, 23.25], [3.87, 5.96, 23.36], [3.87, 12.02, 23.42], [3.87, 3.94, 23.63], [1.94, 6.52, 23.74], [1.94, 9.69, 24.24], [3.87, 14.5, 24.52], [3.87, 17.66, 25.02], [3.87, 1.77, 25.12], [1.94, 12.17, 25.34], [1.94, 18.23, 25.4], [3.87, 5.89, 25.51], [3.87, 12.74, 25.53], [3.87, 3.64, 25.65], [1.94, 6.33, 25.96], [3.87, 15.72, 26.05], [1.94, 4.04, 26.11], [1.94, 10.19, 26.21], [1.94, 16.27, 26.26], [1.94, 8.18, 26.48], [3.87, 10.77, 26.59], [3.87, 13.92, 27.08], [3.88, 0.3, 27.35], [3.88, 3.46, 27.86], [1.94, 6.01, 27.98], [3.88, 16.4, 28.19], [1.94, 4.01, 28.21], [1.94, 10.16, 28.33], [1.94, 17.01, 28.42], [1.94, 7.9, 28.54], [3.87, 10.53, 28.75], [3.88, 1.45, 28.92], [3.88, 8.37, 28.89], [3.88, 14.41, 29.0], [1.94, 2.08, 29.2], [3.88, 12.42, 29.34], [1.94, 14.95, 29.45], [1.94, 18.23, 29.87], [3.88, 10.26, 48.54], [3.88, 7.27, 48.03], [1.94, 4.42, 48.15], [1.94, 12.46, 47.77], [1.94, 6.45, 47.82], [3.88, 11.81, 47.61], [1.94, 0.75, 47.58], [1.94, 2.94, 47.32], [3.87, 0.37, 47.09], [3.88, 2.44, 47.19], [3.88, 8.91, 47.24], [1.94, 14.22, 46.84], [1.94, 8.72, 46.81], [1.94, 17.02, 46.77], [3.88, 14.08, 46.51], [3.88, 10.89, 46.16], [1.94, 6.24, 45.86], [1.94, 3.29, 45.48], [3.87, 0.51, 45.31], [3.88, 8.39, 45.14], [3.88, 2.66, 45.05], [1.92, 8.09, 44.91], [1.94, 14.97, 44.86], [1.93, 17.08, 44.86], [3.88, 14.46, 44.62], [3.88, 16.7, 44.58], [1.94, 5.14, 44.46], [3.87, 10.56, 44.27], [3.88, 4.65, 44.2], [3.88, 12.72, 44.06], [1.94, 9.84, 43.88], [1.94, 6.82, 43.54], [3.88, 2.14, 43.2], [1.94, 17.6, 42.85], [3.88, 14.76, 42.67], [1.94, 4.33, 42.51], [3.88, 16.87, 42.45], [3.88, 3.91, 42.21], [3.88, 10.77, 42.19], [3.88, 12.99, 42.13], [1.94, 10.29, 41.94], [1.94, 12.52, 41.88], [3.88, 0.9, 41.86], [1.94, 6.42, 41.62], [1.94, 0.48, 41.56], [1.94, 8.53, 41.39], [3.88, 5.68, 41.22], [3.88, 2.67, 40.87], [3.88, 16.43, 40.54], [3.88, 13.41, 40.19], [1.94, 10.56, 40.02], [3.88, 0.13, 39.86], [1.94, 12.67, 39.79], [3.88, 18.2, 39.55], [1.94, 6.57, 39.53], [1.94, 8.8, 39.47], [3.88, 6.1, 39.28], [3.88, 8.33, 39.23], [3.88, 15.18, 39.2], [3.88, 2.23, 38.97], [1.94, 14.77, 38.9], [3.88, 4.34, 38.74], [1.94, 1.49, 38.57], [3.88, 16.95, 38.22], [1.94, 12.23, 37.88], [1.94, 9.22, 37.53], [3.88, 6.37, 37.36], [3.88, 14.42, 37.2], [3.88, 8.48, 37.13], [1.94, 14.0, 36.9], [3.88, 2.38, 36.87], [3.88, 4.61, 36.82], [1.94, 1.91, 36.62], [1.94, 4.13, 36.57], [1.94, 10.99, 36.54], [3.88, 16.51, 36.31], [3.88, 10.57, 36.24], [1.94, 0.14, 36.08], [1.94, 15.78, 35.91], [1.94, 12.77, 35.57], [3.88, 8.06, 35.23], [3.88, 5.05, 34.88], [1.94, 2.19, 34.7], [1.94, 10.25, 34.56], [1.94, 4.31, 34.46], [3.88, 9.89, 34.23], [3.88, 16.68, 34.21], [1.94, 0.44, 34.16], [1.94, 16.21, 33.98], [1.94, 18.44, 33.92], [3.88, 6.85, 33.92], [1.94, 12.34, 33.65], [1.94, 6.45, 33.58], [1.94, 14.46, 33.43], [3.88, 11.61, 33.28], [3.88, 8.62, 32.92], [1.94, 3.97, 32.53], [1.94, 0.89, 32.23], [1.94, 16.49, 32.04], [3.88, 6.1, 31.9], [3.88, 0.14, 31.84], [1.94, 5.73, 31.62], [1.94, 12.55, 31.57], [1.94, 14.75, 31.51], [3.88, 12.08, 31.26], [3.88, 14.35, 31.22], [1.93, 2.66, 31.24], [3.88, 8.17, 31.02], [3.88, 2.33, 31.02], [3.88, 10.32, 30.76], [1.94, 7.43, 30.61], [1.94, 4.52, 30.17]], "largest_force_eV_per_A": 0.044}, "notes_on_the_results": {"warnings": ["Ta₃N₅'s bare levels, and so the dipole, are those of its partly filled plane, and may be far from a real surface's. So may the line-up, where the crystals hardly bond.", "In the slab of MgTi₂O₅, the elements' potentials have shifted from the bulk's by amounts that differ by 0.30 eV, and their mean places its edges."]}, "run_times": ["structure search with the learned potential PET-MAD and D3 (240 atoms): 635 s on 16 vCPUs (AMD EPYC).", "r²SCAN+rVV10 potentials and edges of a bulk crystal in our DFT code, 2 runs (16 atoms): 6 to 15 s each on 16 vCPUs (AMD EPYC, Intel Xeon).", "HSE06 band edges of a bulk crystal in our DFT code, 2 runs (16 atoms): 13 to 21 s each on 16 vCPUs (AMD EPYC, Intel Xeon).", "r²SCAN+rVV10 relaxation of a slab in our DFT code, 3 runs (112 to 240 atoms): 83 to 869 s each on 16 vCPUs (AMD EPYC).", "r²SCAN+rVV10 single point of a slab in our DFT code (240 atoms): 623 s on 60 vCPUs (Intel Xeon).", "r²SCAN+rVV10 single point of a slab in our DFT code, 2 runs (112 to 128 atoms): 60 to 77 s each on 16 vCPUs (AMD EPYC)."]}